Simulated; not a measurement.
{"formula": "SrAuGe3", "space_group": "I4mm", "property": "orbital make-up of the electronic states", "method": {"name": "r²SCAN, with Löwdin's projections of the states", "program": "our DFT code", "known_error": "In our tests on 61 crystals, our DFT code and VASP agreed within 0.05 eV on a centre and 1 point on a share nine times in ten, but another choice of orbitals often changes a share by 10 to 60% of itself, and typically moves a centre by 0.1 eV, or by 0.3 for an early metal's d and 0.7 for a metal's p."}, "notes": ["Our DFT code projects the states on free atoms' orbitals, made orthogonal by Löwdin's method, and our own script averages over energy, so counts and shares are approximate.", "A shell's centre is the mean energy of the middle 80% of its filled states, over all its element's atoms, and its marks are the means around their 10% and 90% points. Its count includes its share of the bonds, so a formally empty shell has one too.", "Energies are from the Fermi level, and states are counted down to −12 eV, or −17 for Ge 4s and Ge 4p. A shell may have gaps between its marks, so its centre is a mean and needn't be a level. Weight in a distant band can pull a mark far out, and the centre too.", "Densities of states are of both spins, and are converged to about 5%, except beside narrow peaks and in dips. Those at the Fermi level are averaged over about 0.1 eV, so beside a steep edge they take in its tail.", "The rest of the states lies in shells that aren't named, such as most elements' outer s, or in no orbital, as between the atoms. Most metals' empty p shells aren't projected on, so their neighbours' counts and shares take in part of that weight.", "The empty d shell of Sr is projected on for the shares, and not for the counts.", "The d shell of Sr is wide enough to take in part of the neighbours' states, so its weight at the Fermi level can be too high.", "These states are calculated without spin–orbit coupling, which would split Au 5d."], "structure": {"cell": {"a": 4.611, "c": 10.206}, "sites": [["Sr", "2a", 0, 0, 0], ["Au", "2a", 0, 0, 0.3639], ["Ge", "2a", 0, 0, 0.6145], ["Ge", "4b", 0, 0.5, 0.2449]], "relaxed_in": "r²SCAN", "starting_structure": "a guess, made by putting other elements into a known structure and scaling its cell"}, "values": {"filled_shells": {"Au 5d": {"electrons_per_atom": 9.6, "centre_eV": -5.57, "lower_mark_eV": -6.8, "upper_mark_eV": -3.9}, "Ge 4s": {"electrons_per_atom": 1.6, "centre_eV": -8.5, "lower_mark_eV": -11.7, "upper_mark_eV": -2.6}, "Ge 4p": {"electrons_per_atom": 2.9, "centre_eV": -3.55, "lower_mark_eV": -8.4, "upper_mark_eV": -0.8}}, "states_at_the_fermi_level_per_eV_per_atom": 0.25, "mean_states_per_eV_per_atom_in_ranges_from_the_fermi_level": {"−1.5 to 0 eV": 0.34, "−0.3 to 0 eV": 0.28, "0 to 0.3 eV": 0.2, "0 to 1.5 eV": 0.29}, "shares_at_the_fermi_level_percent": {"Ge 4p": 65, "Sr 4d": 10, "Ge 4s": 10, "Au 5d": 5, "the rest": 9}, "states_at_the_fermi_level_per_eV_per_atom_of_its_element": {"Sr 4d": 0.13, "Au 5d": 0.068, "Ge 4s": 0.04, "Ge 4p": 0.27}}, "ground_state": {"method": "r²SCAN", "program": "our DFT code", "energy_above_hull_meV_per_atom": 47, "magnetic_order": "none"}, "notes_on_the_results": {"notes": ["Within 1.5 eV of the Fermi level the density of states, per eV and atom and averaged over about 0.1 eV, is highest (0.48) at the upper end of that range. Within 1.5 eV of the Fermi level it is lowest (0.19) at +0.20 eV."]}, "run_times": {"this_property": ["Our DFT code, r²SCAN single point with density of states, 2 runs (5 atoms, 9×9×9 k-mesh, 16×16×16 k-mesh for the density of states): 87 to 88 s each on 4 vCPUs (AMD EPYC).", "Of these, the runs added for the analysis of the shells (methods run: r²SCAN) used 5.9 vCPU-minutes.", "Of these, the runs added for the analysis of the Fermi level (methods run: r²SCAN) used 5.8 vCPU-minutes.", "A calculation may also rest on runs that weren't added for it."]}}